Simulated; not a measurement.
{"formula": "LiRaCuF6", "space_group": "P312", "property": "refractive index and optical absorption", "method": {"name": "r²SCAN by independent particles, moved to HSE06's gap, without excitons, local fields, phonons or spin–orbit coupling", "program": "dft", "known_error": "We have no test on magnets, and in our tests on 54 other crystals with direct gaps over 1.2 eV, it missed the refractive index measured below the gap by 3% on average."}, "notes": ["In a magnet one shift for all transitions is crude, and those within an ion's own shell, which colour many such crystals, are missing.", "Spin–orbit coupling, which is left out, narrows the band gap by an estimated 0.07 eV, and may move the onsets by as much.", "The onsets share the error of HSE06's gap. In our tests on 44 magnetic insulators of 3d metals, HSE06 missed the measured gap, mostly an edge of absorption, by 0.7 eV on average, and was usually too wide.", "The remaining notes are on the crystal's structure and ground state.", "Nearly all the compounds of Ra from which the hull is built are copies of like elements' compounds, so a missing competing phase is likelier than usual.", "r²SCAN can choose the wrong magnetic order, or give one to a crystal that really has none."], "caution": "Some of these results are doubtful; see the notes after them.", "values": {"refractive_index_at_long_wavelengths": 1.56, "electronic_permittivity": 2.43, "refractive_index_at_589_nm": 1.59, "refractive_index_at_589_nm_by_polarisation": {"across c": 1.58, "along c": 1.59}, "birefringence_at_long_wavelengths": 0.01, "birefringence_at_589_nm": 0.011, "abbe_number": 26, "onset_of_direct_absorption_at_1_per_μm_eV": 4.14, "onset_above_band_gap_eV": 0.06, "onset_of_direct_absorption_at_10_per_μm_eV": 4.62, "direct_absorption_at_589_nm_per_μm": 0, "efficiency_of_an_ideal_solar_cell_0.5_μm_thick_by_direct_absorption_percent": 0.0}, "structure": {"cell": {"a": 5.231, "c": 5.704}, "sites": [["Li", "1a", 0, 0, 0], ["Ra", "1d", "1/3", "2/3", 0.5], ["Cu", "1e", "2/3", "1/3", 0], ["F", "6l", 0.3526, 0.061, 0.1922]], "relaxed_in": "r²SCAN", "starting_structure": "a guess, made by putting other elements into another crystal's structure, with its cell estimated from like compounds, by learned potentials and a fit to DFT's volumes"}, "ground_state": {"method": "r²SCAN", "program": "dft", "energy_above_hull_meV_per_atom": 1, "magnetic_order": "antiferromagnetic"}, "notes_on_the_results": {"notes": ["Every transition is moved up by 1.94 eV, which makes the least direct gap 4.12 eV, as in HSE06. The band gap in HSE06 is 4.07 eV, and without phonons nothing is absorbed between the two.", "The transition across r²SCAN's least direct gap is forbidden or nearly so: its Kane energy 2|p|²/m is under 0.01 eV. No transition at that point up to 3.0 eV higher has a mean Kane energy of 1 eV.", "The polarisations' onsets lie close together: their spread, from where one reaches 1 per μm to where all do, is 0.04 eV.", "Up to 11 eV, the mean ε₂, smoothed by 0.1 eV, has peaks of 0.33 at 4.3 eV, 2.1 at 5.2 eV and 4.3 at 6.7 eV.", "The order of its spins splits polarisations that the given structure makes alike, so the spread of the onsets is unsure, and the birefringence may owe something to that order.", "The remaining notes are on the crystal's structure and ground state.", "Without a U, the gap in r²SCAN of a compound with moments on an open d shell can be several times too narrow."]}, "run_times": {"this_property": ["HSE06 single point with band energies (18 atoms, 24 k-points, bands at 6 k-points, spin-polarised): 70 s on 32 vCPUs (Intel Xeon).", "r²SCAN single point with independent-particle optics, 2 runs (18 atoms, 168 k-points, spin-polarised): 3.8 min (1 k-point for the optics, 37 empty bands) and 14 min (67 empty bands, k·p interpolation between the k-points) on 16 vCPUs.", "Together these used 5.5 vCPU-hours."]}}